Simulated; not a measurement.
{"capacitor": "A film of tetragonal (P4mm) BaTiO₃ (001), 17 cation planes thick, ending in BaO, at the polar bulk's lattice, between MoO₂-ended SrMoO₃(001) electrodes", "method": "Plane-wave PAW r²SCAN+rVV10 and HSE06 in VASP, in a shorted, periodic stack, from interfaces that the learned potential PET-MAD proposed.", "no_result": "The electrons didn't reach self-consistency. ", "run_times": ["search for an interface's structure with the learned potential PET-MAD, 2 runs (35 atoms): 36 to 49 s each on 8 vCPUs (AMD EPYC).", "first relaxation of a capacitor with the learned potential PET-MAD (60 atoms): 17 s on 8 vCPUs (AMD EPYC).", "PBEsol single points of a capacitor, and of a crystal that repeats its film's middle, in Quantum ESPRESSO (60 atoms): 746 s on 32 vCPUs (AMD EPYC)."]}